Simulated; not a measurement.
{"material": "Cmc2₁ Sr₂Nb₂O₇(010) on F-43m NbFeSb(100)", "family": "junctions of semiconductors and insulators", "design": {"substrate": "NbFeSb", "film": "Sr2Nb2O7", "fit": 1}, "method": "One abrupt interface between two stoichiometric slabs in vacuum, at 0 K, with the film strained to the substrate. Each crystal was relaxed beforehand in r²SCAN+rVV10 in VASP. The learned potential PET-MAD ranked its faces and endings, and with D3 chose the arrangement, and but for a ferromagnet set the film's thinning and inner displacements and each slab's far face, which DFT holds as they are. r²SCAN+rVV10 in our DFT code (PAW, 480 eV, dipole correction) relaxed up to 6 Å on each side of the interface, and the same atoms of each slab alone, for up to three pairs of endings. The values are those of the pair with the highest work of separation less what its two cuts cost in the potential. Band edges are those of the unstrained bulk crystals in HSE06, plus any spin–orbit shift from r²SCAN in VASP, lined up by the atoms' potentials in each slab's middle, and followed to the interface along any field there.", "check_against_measurements": {"summary": "The valence offsets were compared with published measurements on 103 pairs, whatever face was measured, and the conduction offsets on 40, many of them derived from measured gaps. They were 0.91 and 0.93 eV off (root mean square). Half of the valence offsets were within 0.38 eV, but 19 missed by over 1 eV, and the worst by 3.9 eV. Sorted afterwards, those with a face that is said to be made neutral by a partly filled plane, or with a warning of a field, did no better than predicting no change, and those with a gap of over 6 eV were about 1.2 eV off. The work and the dipole are unchecked. About a fifth of the library was added after this comparison: most of its magnets, ordered alloys and semimetals, every crystal of over 24 atoms, and those with Pr, Nd or a noble gas.", "properties": {"valence offset": {"bar": "missed, with a mean error in a change of 0.92 eV, against a bar of 0.35 and 1.76 for predicting no change", "least_change_taken_as_resolved": "0.95 eV"}, "conduction offset": {"bar": "missed, with a mean error in a change of 0.70 eV, against a bar of 0.35 and 1.42 for predicting no change", "least_change_taken_as_resolved": "0.95 eV"}}}, "known_limit": "Our DFT code often warns that a k-mesh, which is shifted off Γ, lacks the crystal's symmetry. For 107 bulk crystals with that warning, the HSE06 gaps were within 0.1 eV of VASP's. Its effect on the slabs is untested.", "warnings": ["Nothing tests whether the two crystals would react, or whether this interface could be grown. Other faces, endings or oxygen contents can give very different values."], "caution": "Some of these results are doubtful; see the notes after them.", "substrate": {"formula": "NbFeSb", "space_group": "F-43m", "lattice_lengths_A": [5.91, 5.91, 5.91], "face": "(100)", "cells_in_the_ending": 2, "outer_planes_before_relaxing": "Fe, Nb₂Sb₂ at 1.5 Å, Fe₂ at 3.0 Å", "hse06_gap_eV": 1.26, "spin_orbit_coupling_included": true, "bare_ionisation_energy_eV": 4.49, "bare_electron_affinity_eV": 3.23}, "film": {"formula": "Sr2Nb2O7", "space_group": "Cmc2_1", "lattice_lengths_A": [3.961, 26.652, 5.713], "face": "(010)", "cells_in_the_ending": 1, "outer_planes_before_relaxing": "SrO, O at 0.4 Å, Nb at 1.4 Å, O at 1.7 Å", "hse06_gap_eV": 4.05, "spin_orbit_coupling_included": true, "bare_ionisation_energy_eV": 7.67, "bare_electron_affinity_eV": 3.62}, "fit": "3 cells of Sr₂Nb₂O₇(010) on 4 of NbFeSb(100), with [001] along [001], in 69.9 Å² and 228 atoms; the film is strained by +3.5% and −0.5% in the plane and −0.7% along its normal", "values": {"valence_offset_eV": -3.04, "conduction_offset_eV": -0.25, "work_of_separation_J_per_m2": 1.24, "shortest_distance_across_A": 1.95, "interface_dipole_eV": 0.14, "alignment": "staggered (type II), with the lower conduction edge in Sr₂Nb₂O₇ and the higher valence edge in NbFeSb"}, "standard_errors": {}, "definitions": {"valence_offset_eV": "The film's valence edge less the substrate's.", "conduction_offset_eV": "The film's conduction edge less the substrate's.", "work_of_separation_J_per_m2": "The energy to part the interface into two relaxed slabs, with the film still strained.", "shortest_distance_across_A": "The shortest distance between an atom of the substrate and one of the film.", "interface_dipole_eV": "How far joining raises the film's levels against the substrate's, from where a common vacuum level puts them."}, "search": ["the learned potential PET-MAD, with D3's dispersion, relaxed 32 placings, and has a work of separation of 1.10 J/m² for this one", "NbFeSb(100) is made neutral by a partly filled outer plane, and ends, before relaxing and in 2 cells of its face, in Fe, Nb₂Sb₂ at 1.5 Å, Fe₂ at 3.0 Å", "Sr₂Nb₂O₇ ends, before relaxing and in one cell of its face, in SrO, O at 0.4 Å, Nb at 1.4 Å, O at 1.7 Å"], "other_endings": [], "bonding": "shortest distance across 1.95 Å (O–Fe, the film's atom first); contacts within 1.17 times their covalent radii and 0.7 Å of both atoms' shortest: O–Fe 5.7 per nm² at 1.95–2.19 Å, O–Nb 4.3 per nm² at 2.07–2.22 Å, Nb–Fe 1.4 per nm² at 2.63 Å, Sr–Sb 2.9 per nm² at 3.65–3.68 Å", "structure": {"cell_A": [[4.179, 4.179, 0.0], [-8.358, 8.358, 0.0], [0.0, 0.0, 64.0]], "symbols": "Fe Nb Sb Nb Sb Fe Fe Nb Sb Nb Sb Fe Fe Nb Sb Nb Sb Fe Fe Nb Sb Nb Sb Fe Fe Nb Sb Nb Sb Fe Fe Nb Sb Nb Sb Fe Fe Nb Sb Nb Sb Fe Fe Nb Sb Nb Sb Fe Fe Nb Sb Nb Sb Fe Fe Nb Sb Nb Sb Fe Fe Nb Sb Nb Sb Fe Fe Nb Sb Nb Sb Fe Fe Nb Sb Nb Sb Fe Fe Nb Sb Nb Sb Fe Fe Nb Sb Nb Sb Fe Fe Nb Sb Nb Sb Fe O Sr O Nb O O O Nb Sr O O O O Sr Nb O O O Nb O Sr O O Sr O Nb O O O Nb Sr O O O O Sr Nb O O O Nb O Sr O O Sr O Nb O O O Nb Sr O O O O Sr Nb O O O Nb O Sr O O Sr O Nb O O O Nb Sr O O O O Sr Nb O O O Nb O Sr O O Sr O Nb O O O Nb Sr O O O O Sr Nb O O O Nb O Sr O O Sr O Nb O O O Nb Sr O O O O Sr Nb O O O Nb O Sr O", "substrate_atoms": 96, "positions_from_the_learned_potential_A": [[2.09, 4.18, 7.66], [-2.09, 6.47, 8.98], [-0.23, 4.18, 8.66], [2.09, 6.07, 8.98], [-8.14, 8.36, 8.66], [-0.0, 2.09, 10.34], [0.0, 6.27, 10.34], [-4.17, 4.18, 11.75], [2.09, 6.27, 11.84], [-0.01, 4.18, 11.76], [-2.09, 6.27, 11.84], [2.09, 4.18, 13.28], [-2.09, 4.18, 13.28], [-6.27, 10.45, 14.76], [-0.0, 4.18, 14.76], [2.09, 6.27, 14.76], [0.0, 0.0, 14.76], [0.0, 2.09, 16.24], [-0.0, 6.27, 16.24], [-0.0, 0.0, 17.71], [2.09, 6.27, 17.71], [0.0, 4.18, 17.71], [-6.27, 10.45, 17.71], [2.09, 4.18, 19.19], [-2.09, 4.18, 19.19], [-2.09, 6.27, 20.67], [0.0, 4.18, 20.67], [-2.09, 2.09, 20.67], [-4.18, 4.18, 20.67], [-0.0, 2.09, 22.15], [-0.0, 6.27, 22.15], [-0.0, 0.0, 23.62], [-2.09, 2.09, 23.62], [0.0, 4.18, 23.62], [-6.27, 10.45, 23.62], [2.09, 4.18, 25.1], [-2.09, 4.18, 25.1], [2.08, 2.1, 26.59], [0.0, 4.2, 26.63], [-2.09, 2.1, 26.6], [0.0, 0.01, 26.57], [0.0, 2.1, 28.09], [0.04, 6.3, 28.05], [-4.18, 12.48, 29.46], [2.08, 6.23, 29.59], [0.01, 4.15, 29.65], [-2.07, 6.44, 29.42], [-2.06, 4.35, 30.77], [-2.09, 8.36, 7.66], [2.09, 2.29, 8.98], [-4.41, 8.36, 8.66], [-2.09, 10.25, 8.98], [-3.96, 4.18, 8.66], [-4.18, 6.27, 10.34], [-4.18, 10.45, 10.34], [-8.35, 8.36, 11.75], [-2.09, 10.44, 11.84], [-4.19, 8.36, 11.76], [2.09, 2.09, 11.84], [-2.09, 8.36, 13.28], [-6.27, 8.36, 13.28], [-2.09, 6.27, 14.76], [-4.18, 8.36, 14.76], [-6.27, 6.27, 14.76], [-4.18, 4.18, 14.76], [-4.18, 6.27, 16.24], [-4.18, 10.45, 16.24], [-4.18, 4.18, 17.71], [-6.27, 6.27, 17.71], [-4.18, 8.36, 17.71], [-2.09, 6.27, 17.71], [-2.09, 8.36, 19.19], [-6.27, 8.36, 19.19], [-6.27, 10.45, 20.67], [-4.18, 8.36, 20.67], [-6.27, 6.27, 20.67], [-8.36, 8.36, 20.67], [-4.18, 6.27, 22.15], [-4.18, 10.45, 22.15], [-4.18, 4.18, 23.62], [-6.27, 6.27, 23.62], [-4.18, 8.36, 23.62], [-2.09, 6.27, 23.62], [-2.09, 8.36, 25.1], [-6.27, 8.36, 25.1], [-2.08, 6.28, 26.54], [-4.19, 8.35, 26.56], [-2.09, 10.44, 26.55], [-4.17, 4.18, 26.58], [-4.18, 6.27, 28.02], [-4.21, 10.43, 28.02], [-4.09, 4.23, 29.55], [-2.11, 10.29, 29.46], [-4.27, 8.33, 29.51], [-6.27, 10.44, 29.58], [-6.34, 8.17, 30.79], [-4.22, 12.1, 56.34], [-0.46, 1.93, 55.65], [-6.29, 10.03, 55.97], [-5.17, 11.15, 55.1], [1.99, 4.38, 54.69], [-7.78, 8.54, 53.71], [-5.73, 10.59, 53.14], [-6.99, 9.32, 52.26], [2.02, 4.42, 52.06], [0.11, 2.49, 51.99], [-8.0, 8.31, 50.93], [-5.91, 10.39, 50.45], [2.19, 4.58, 49.38], [-0.07, 2.33, 49.35], [-4.93, 11.42, 49.11], [-7.82, 8.49, 48.23], [-5.72, 10.59, 47.68], [-0.01, 2.37, 46.71], [-7.16, 9.16, 46.38], [-4.05, 12.26, 45.39], [1.74, 4.14, 45.25], [-0.71, 4.46, 44.98], [2.77, 5.16, 43.17], [-7.31, 9.02, 42.89], [0.83, 3.22, 42.76], [1.9, 4.3, 41.76], [-4.89, 11.43, 41.44], [-0.84, 1.53, 40.46], [1.24, 3.61, 39.91], [-0.06, 2.36, 39.04], [0.63, 5.81, 38.8], [-6.86, 9.45, 38.76], [-1.04, 1.34, 37.7], [1.06, 3.43, 37.22], [0.85, 6.04, 36.13], [-6.96, 9.37, 36.19], [2.14, 4.52, 35.95], [-0.75, 1.52, 35.03], [1.24, 3.85, 34.42], [-1.58, 3.55, 33.63], [-0.03, 2.4, 33.18], [-0.95, 1.1, 32.31], [-5.01, 11.26, 32.7], [0.5, 3.55, 31.76], [1.35, 6.52, 56.34], [-3.25, 4.72, 55.65], [-0.72, 4.46, 55.97], [0.4, 5.57, 55.1], [-0.79, 7.17, 54.69], [-2.2, 2.97, 53.71], [-0.16, 5.02, 53.14], [-1.42, 3.75, 52.26], [-0.76, 7.2, 52.06], [-2.68, 5.28, 51.99], [-2.43, 2.73, 50.93], [-0.34, 4.82, 50.45], [-0.59, 7.36, 49.38], [-2.85, 5.11, 49.35], [0.64, 5.85, 49.11], [-2.24, 2.92, 48.23], [-0.15, 5.02, 47.68], [-2.8, 5.16, 46.71], [-1.58, 3.59, 46.38], [1.52, 6.69, 45.39], [-1.04, 6.92, 45.25], [-3.5, 7.25, 44.98], [-0.01, 7.95, 43.17], [-1.74, 3.45, 42.89], [-1.96, 6.0, 42.76], [-0.89, 7.08, 41.76], [0.69, 5.86, 41.44], [-3.63, 4.32, 40.46], [-1.55, 6.4, 39.91], [-2.84, 5.15, 39.04], [-2.16, 8.6, 38.8], [-1.29, 3.88, 38.76], [-3.82, 4.13, 37.7], [-1.73, 6.21, 37.22], [-1.94, 8.78, 36.16], [-1.41, 3.74, 36.16], [-0.69, 7.27, 35.98], [-3.67, 4.37, 34.95], [-1.52, 6.42, 34.51], [-4.07, 6.63, 33.43], [-2.85, 5.11, 33.26], [-3.91, 4.15, 31.93], [0.78, 5.85, 32.82], [-1.57, 5.78, 32.04], [-1.44, 9.31, 56.34], [-6.04, 7.5, 55.65], [-3.5, 7.24, 55.97], [-2.39, 8.36, 55.1], [-3.58, 9.95, 54.69], [-4.99, 5.75, 53.71], [-2.95, 7.8, 53.14], [-4.21, 6.54, 52.26], [-3.55, 9.99, 52.06], [-5.46, 8.06, 51.99], [-5.22, 5.52, 50.93], [-3.12, 7.61, 50.45], [-3.38, 10.15, 49.38], [-5.64, 7.9, 49.35], [-2.15, 8.63, 49.11], [-5.03, 5.7, 48.23], [-2.93, 7.81, 47.68], [-5.59, 7.94, 46.71], [-4.37, 6.38, 46.38], [-1.26, 9.48, 45.39], [-3.83, 9.71, 45.25], [-6.28, 10.03, 44.98], [-2.8, 10.73, 43.17], [-4.53, 6.23, 42.89], [-4.75, 8.79, 42.76], [-3.68, 9.87, 41.76], [-2.1, 8.64, 41.44], [-6.41, 7.11, 40.46], [-4.34, 9.19, 39.91], [-5.63, 7.93, 39.04], [-4.94, 11.38, 38.8], [-4.08, 6.67, 38.76], [-6.61, 6.91, 37.7], [-4.52, 9.0, 37.22], [-4.79, 11.51, 36.07], [-4.19, 6.56, 36.15], [-3.42, 10.09, 35.97], [-6.35, 7.19, 34.98], [-4.14, 9.25, 34.4], [-6.72, 9.66, 33.6], [-5.56, 8.03, 33.28], [-6.78, 6.97, 32.29], [-2.21, 8.46, 32.54], [-4.55, 8.64, 31.66]], "relaxed_positions_A": [[2.09, 4.18, 7.66], [-2.09, 6.47, 8.98], [-0.23, 4.18, 8.66], [2.09, 6.07, 8.98], [-8.14, 8.36, 8.66], [-0.0, 2.09, 10.34], [0.0, 6.27, 10.34], [-4.17, 4.18, 11.75], [2.09, 6.27, 11.84], [-0.01, 4.18, 11.76], [-2.09, 6.27, 11.84], [2.09, 4.18, 13.28], [-2.09, 4.18, 13.28], [-6.27, 10.45, 14.76], [0.0, 4.18, 14.76], [2.09, 6.27, 14.76], [0.0, 0.0, 14.76], [0.0, 2.09, 16.24], [0.0, 6.27, 16.24], [0.0, 0.0, 17.71], [2.09, 6.27, 17.71], [0.0, 4.18, 17.71], [-6.27, 10.45, 17.71], [2.09, 4.18, 19.19], [-2.09, 4.18, 19.19], [-2.09, 6.27, 20.67], [0.0, 4.18, 20.67], [-2.09, 2.09, 20.67], [-4.18, 4.18, 20.67], [0.0, 2.09, 22.15], [0.0, 6.27, 22.15], [0.0, 0.0, 23.62], [-2.09, 2.09, 23.62], [0.0, 4.18, 23.62], [-6.27, 10.45, 23.62], [2.09, 4.18, 25.1], [-2.09, 4.18, 25.1], [2.1, 2.1, 26.6], [0.01, 4.19, 26.6], [-2.08, 2.1, 26.58], [0.0, 0.01, 26.6], [0.03, 2.12, 28.08], [0.03, 6.3, 28.04], [-4.19, 12.52, 29.56], [2.09, 6.26, 29.53], [0.05, 4.16, 29.6], [-2.05, 6.39, 29.42], [-2.0, 4.33, 30.82], [-2.09, 8.36, 7.66], [2.09, 2.29, 8.98], [-4.41, 8.36, 8.66], [-2.09, 10.25, 8.98], [-3.96, 4.18, 8.66], [-4.18, 6.27, 10.34], [-4.18, 10.45, 10.34], [-8.35, 8.36, 11.75], [-2.09, 10.44, 11.84], [-4.19, 8.36, 11.76], [2.09, 2.09, 11.84], [-2.09, 8.36, 13.28], [-6.27, 8.36, 13.28], [-2.09, 6.27, 14.76], [-4.18, 8.36, 14.76], [-6.27, 6.27, 14.76], [-4.18, 4.18, 14.76], [-4.18, 6.27, 16.24], [-4.18, 10.45, 16.24], [-4.18, 4.18, 17.71], [-6.27, 6.27, 17.71], [-4.18, 8.36, 17.71], [-2.09, 6.27, 17.71], [-2.09, 8.36, 19.19], [-6.27, 8.36, 19.19], [-6.27, 10.45, 20.67], [-4.18, 8.36, 20.67], [-6.27, 6.27, 20.67], [-8.36, 8.36, 20.67], [-4.18, 6.27, 22.15], [-4.18, 10.45, 22.15], [-4.18, 4.18, 23.62], [-6.27, 6.27, 23.62], [-4.18, 8.36, 23.62], [-2.09, 6.27, 23.62], [-2.09, 8.36, 25.1], [-6.27, 8.36, 25.1], [-2.08, 6.27, 26.54], [-4.19, 8.34, 26.58], [-2.1, 10.44, 26.55], [-4.17, 4.19, 26.59], [-4.17, 6.26, 28.07], [-4.2, 10.42, 28.02], [-4.1, 4.22, 29.65], [-2.12, 10.29, 29.45], [-4.26, 8.3, 29.58], [-6.24, 10.44, 29.6], [-6.45, 8.17, 30.77], [-4.31, 12.05, 56.31], [-0.55, 1.88, 55.63], [-6.38, 9.98, 55.94], [-5.26, 11.1, 55.07], [1.9, 4.33, 54.67], [-7.86, 8.49, 53.68], [-5.82, 10.54, 53.11], [-7.08, 9.28, 52.23], [1.93, 4.37, 52.03], [0.02, 2.44, 51.97], [-8.09, 8.26, 50.9], [-6.0, 10.34, 50.43], [2.1, 4.53, 49.36], [-0.16, 2.28, 49.32], [-5.02, 11.37, 49.08], [-7.91, 8.44, 48.21], [-5.81, 10.54, 47.66], [-0.1, 2.32, 46.68], [-7.24, 9.12, 46.36], [-4.14, 12.22, 45.36], [1.65, 4.09, 45.22], [-0.8, 4.41, 44.95], [2.69, 5.11, 43.14], [-7.4, 8.97, 42.87], [0.74, 3.17, 42.73], [1.81, 4.25, 41.74], [-4.97, 11.38, 41.41], [-0.93, 1.49, 40.44], [1.15, 3.57, 39.89], [-0.14, 2.31, 39.02], [0.54, 5.76, 38.77], [-6.95, 9.41, 38.74], [-1.13, 1.29, 37.67], [0.97, 3.38, 37.19], [0.77, 5.98, 36.04], [-6.99, 9.39, 36.13], [2.06, 4.5, 35.97], [-0.82, 1.43, 34.94], [1.11, 3.79, 34.39], [-1.67, 3.51, 33.56], [-0.07, 2.42, 33.11], [-0.94, 1.08, 32.21], [-4.9, 11.42, 33.2], [0.29, 3.64, 31.69], [1.26, 6.48, 56.31], [-3.34, 4.67, 55.63], [-0.8, 4.41, 55.94], [0.31, 5.53, 55.07], [-0.88, 7.12, 54.67], [-2.29, 2.92, 53.68], [-0.25, 4.97, 53.11], [-1.51, 3.7, 52.23], [-0.85, 7.16, 52.03], [-2.77, 5.23, 51.97], [-2.52, 2.69, 50.9], [-0.42, 4.77, 50.43], [-0.68, 7.32, 49.36], [-2.94, 5.07, 49.32], [0.55, 5.8, 49.08], [-2.33, 2.87, 48.21], [-0.24, 4.97, 47.66], [-2.89, 5.11, 46.68], [-1.67, 3.54, 46.36], [1.43, 6.64, 45.36], [-1.13, 6.88, 45.22], [-3.58, 7.2, 44.95], [-0.1, 7.9, 43.14], [-1.83, 3.4, 42.87], [-2.05, 5.95, 42.73], [-0.98, 7.03, 41.74], [0.6, 5.81, 41.41], [-3.72, 4.27, 40.44], [-1.64, 6.35, 39.89], [-2.93, 5.1, 39.02], [-2.25, 8.55, 38.77], [-1.38, 3.83, 38.74], [-3.91, 4.08, 37.67], [-1.82, 6.17, 37.19], [-2.04, 8.73, 36.06], [-1.44, 3.73, 36.09], [-0.73, 7.26, 36.01], [-3.75, 4.29, 34.92], [-1.64, 6.33, 34.51], [-4.26, 6.49, 33.46], [-2.85, 5.16, 33.27], [-3.9, 4.16, 31.86], [0.71, 5.88, 32.89], [-1.63, 5.85, 32.01], [-1.53, 9.26, 56.31], [-6.12, 7.46, 55.63], [-3.59, 7.2, 55.94], [-2.48, 8.31, 55.07], [-3.67, 9.91, 54.67], [-5.08, 5.71, 53.68], [-3.03, 7.75, 53.11], [-4.29, 6.49, 52.23], [-3.64, 9.94, 52.03], [-5.55, 8.02, 51.97], [-5.3, 5.47, 50.9], [-3.21, 7.56, 50.43], [-3.47, 10.1, 49.36], [-5.73, 7.85, 49.32], [-2.24, 8.58, 49.08], [-5.12, 5.66, 48.21], [-3.02, 7.76, 47.66], [-5.67, 7.9, 46.68], [-4.46, 6.33, 46.36], [-1.35, 9.43, 45.36], [-3.92, 9.66, 45.22], [-6.37, 9.99, 44.95], [-2.89, 10.69, 43.14], [-4.62, 6.18, 42.87], [-4.83, 8.74, 42.73], [-3.76, 9.82, 41.74], [-2.19, 8.59, 41.41], [-6.5, 7.06, 40.44], [-4.42, 9.14, 39.89], [-5.72, 7.88, 39.02], [-5.03, 11.34, 38.77], [-4.16, 6.62, 38.74], [-6.7, 6.87, 37.67], [-4.6, 8.95, 37.19], [-4.94, 11.41, 35.96], [-4.23, 6.57, 36.09], [-3.46, 10.07, 36.0], [-6.5, 7.17, 34.93], [-4.19, 9.16, 34.38], [-6.76, 9.64, 33.51], [-5.57, 8.06, 33.24], [-6.82, 6.97, 32.25], [-2.15, 8.65, 32.74], [-4.46, 8.47, 31.63]], "largest_force_eV_per_A": 0.078}, "notes_on_the_results": {"warnings": ["Alone, the slab of NbFeSb has states deep in its gap, as a face that isn't fully reconstructed does. Its bare levels, the dipole and the work may therefore be far from a real surface's.", "The joined cell has next to no gap in r²SCAN, so the offsets depend on how the states there are filled.", "The interface has rearranged, moving an atom of Sr in Sr₂Nb₂O₇ by 1.3 Å. The work includes that, and another search could end elsewhere."]}, "run_times": ["structure search with the learned potential PET-MAD and D3 (228 atoms): 411 s on 16 vCPUs (AMD EPYC).", "r²SCAN+rVV10 potentials and edges of a bulk crystal in our DFT code, 2 runs (3 to 22 atoms): 3 to 8 s each on 16 vCPUs (AMD EPYC).", "HSE06 band edges of a bulk crystal in our DFT code (3 atoms): 11 s on 16 vCPUs (AMD EPYC).", "HSE06 band edges of a bulk crystal in our DFT code (22 atoms): 18 s on 60 vCPUs (AMD EPYC).", "r²SCAN+rVV10 relaxation of a slab in our DFT code, 3 runs (96 to 228 atoms): 127 to 2,249 s each on 16 vCPUs (AMD EPYC).", "r²SCAN+rVV10 single point of a slab in our DFT code, 3 runs (96 to 228 atoms): 82 to 457 s each on 16 vCPUs (AMD EPYC)."]}